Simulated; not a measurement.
{"property": "segregation of a dopant, solute or vacancy to a planar fault", "host": "Mo", "host_structure": "bcc", "fault": "top of the slip by 1/2[1 -1 1] on (1 1 0)", "guest": "V on a site of Mo", "series": ["Guests on sites of Mo at the top of the slip by 1/2[1 -1 1] on (1 1 0) in bcc Mo"], "definition": "A segregation energy is that of the cell with the guest at a site, less that with it at the reference, 10.1 Å from the fault's middle. A negative one means that the fault binds the guest. The crystal has slipped by 0.50 of the vector, where its energy is highest, so a negative one lowers the barrier to slip.", "method": "r²SCAN, with plane waves and PAW, in a fixed periodic cell of 120 sites, in which the faults lie 22 Å apart and the guest 8.9 Å from its images. The learned potential PET-MAD, which knows no charge, relaxed 15 starts, with the guest or its neighbours pushed off each site. r²SCAN relaxed every atom, from each ideal site, keeping each start's symmetry, with each atomic plane's centre held sideways. The plane waves faded out smoothly about a cutoff of 450 eV, with Gaussian smearing of 0.2 eV, and energies are taken to zero width. It was relaxed on 4×3×1 k-points, and its energy is on 7×6×2 (generalised). The DFT code's search for lower electronic states ran on each final structure, on the coarser mesh, and included magnetic ones. PBEsol and RPBE repeated the main sites as single points on r²SCAN's structures, at 360 and 360 eV. The structures were scaled by 0.993 for PBEsol and 1.008 for RPBE, which brings the pure host to that functional's own volume. There is no spin–orbit coupling, and no vibration or temperature. Neighbours are listed out to 3.33 Å, or to 1.22 times the nearest one's distance if that is more.", "known_errors": "These segregation energies haven't been checked against measurements. Wider or longer cells, or denser k-meshes, moved the energies of ten substitutional solutes in nonmagnetic elemental metals by 0.005 eV (5%) on average, and at most by 0.02. Larger cells weren't tried in compounds. A search with three times the starts and no symmetry changed one of 13 cases drawn at random, none of them an interstitial, by over 0.01 eV. That was Ni in TiN, by 0.06, which can leave its site in several directions. A metal's expansion is an estimate, corrected by the finer mesh's stress and a guessed stiffness, and can differ by 0.05 Å from its relaxed structure's.", "segregation_energy_on_the_site_nearest_the_fault's_middle_eV": {"r2SCAN": 0.063, "PBEsol": 0.083, "RPBE": 0.071}, "agreement": "The methods agree on the sign. They span 0.02, or 28% of their mean size.", "lowest_site_near_the_fault": {"height_ang": -5.66, "segregation_energy_eV": {"r2SCAN": 0.014, "PBEsol": 0.016, "RPBE": 0.015}}, "sites": [{"height_ang": -1.21, "segregation_energy_eV": {"r2SCAN": 0.063, "PBEsol": 0.083, "RPBE": 0.071}, "r2SCAN": {"without_the_guest": {"neighbours_ang": "2 Mo at 2.723, 4 Mo at 2.729, 2 Mo at 2.787, 2 Mo at 3.145, 2 Mo at 3.151", "bader_charge_e": -0.01}, "neighbours_ang": "2 Mo at 2.675, 3 Mo at 2.700, 1 Mo at 2.704, 2 Mo at 2.773, 2 Mo at 3.107, 2 Mo at 3.133", "move_off_the_site_ang": 0.05, "bader_charge_e": 0.7, "segregation_on_the_coarser_mesh_eV": 0.053}}, {"height_ang": -3.44, "segregation_energy_eV": {"r2SCAN": 0.064, "PBEsol": 0.069, "RPBE": 0.064}, "r2SCAN": {"without_the_guest": {"neighbours_ang": "4 Mo at 2.723, 4 Mo at 2.729, 4 Mo at 3.146, 2 Mo at 3.151", "bader_charge_e": 0.0}, "neighbours_ang": "2 Mo at 2.698, 2 Mo at 2.704, 4 Mo at 2.717, 4 Mo at 3.126, 2 Mo at 3.139", "move_off_the_site_ang": 0.01, "bader_charge_e": 0.74, "segregation_on_the_coarser_mesh_eV": 0.057}}, {"height_ang": -5.66, "segregation_energy_eV": {"r2SCAN": 0.014, "PBEsol": 0.016, "RPBE": 0.015}, "r2SCAN": {"without_the_guest": {"neighbours_ang": "2 Mo at 2.723, 6 Mo at 2.729, 2 Mo at 3.146, 4 Mo at 3.152", "bader_charge_e": 0.0}, "neighbours_ang": "2 Mo at 2.705, 5 Mo at 2.713, 1 Mo at 2.716, 2 Mo at 3.130, 4 Mo at 3.136", "move_off_the_site_ang": 0.0, "bader_charge_e": 0.74, "segregation_on_the_coarser_mesh_eV": 0.01}}, {"height_ang": -7.89, "segregation_energy_eV": {"r2SCAN": 0.001}, "r2SCAN": {"without_the_guest": {"neighbours_ang": "8 Mo at 2.729, 6 Mo at 3.151", "bader_charge_e": 0.0}, "neighbours_ang": "5 Mo at 2.712, 3 Mo at 2.715, 4 Mo at 3.135, 2 Mo at 3.139", "move_off_the_site_ang": 0.0, "bader_charge_e": 0.74, "segregation_on_the_coarser_mesh_eV": -0.001}}, {"height_ang": -10.11, "role": "the reference", "stands_at_eV": 0.0, "r2SCAN": {"without_the_guest": {"neighbours_ang": "8 Mo at 2.729, 6 Mo at 3.151", "bader_charge_e": 0.0}, "neighbours_ang": "8 Mo at 2.713, 6 Mo at 3.136", "move_off_the_site_ang": 0.0, "bader_charge_e": 0.74}}], "change_in_the_fault's_energy_for_each_percent_of_those_sites_mJ_per_m2": {"about": "It's an estimate for dilute guests spread at random, with no segregation. One part sums the energies on the 6 atomic planes of Mo nearest the fault, and is uncertain by about 0.7, from the reference alone. The other is from the fault's own stress, as each per cent changes the lattice by −0.051%, taken as alike along all axes.", "r2SCAN": 5.4, "its_parts": {"from_the_sites": 6.5, "from_the_lattice": -1.1}}, "relaxation_volume_at_the_reference_from_the_cell's_pressure_r2SCAN_ang3": -2.4, "clean_fault_r2SCAN": {"energy_mJ_per_m2": 1555, "expansion_along_the_normal_ang": 0.18, "volume_for_each_site_ang3": 15.77}, "perfect_crystal_r2SCAN": {"space_group": "Im-3m (229)", "unstrained_cell_to_which_the_indices_refer": {"a_ang": 3.151, "b_ang": 3.151, "c_ang": 3.151, "alpha": 90.0, "beta": 90.0, "gamma": 90.0}, "bulk_modulus_at_fixed_shape_and_sites_GPa": 272}, "structures_r2SCAN": {"about": "The atoms are those nearest the guest, in Å from it, with z along the fault's normal.", "cell_ang": [[7.277, -5.145, 0.0], [1.819, 10.291, 0.0], [0.455, -1.286, 22.457]], "at_a_height_of_-1.21_ang": ["V 0.000 0.000 0.000", "Mo 0.900 1.284 -2.167", "Mo -0.905 -1.282 -2.167", "Mo 0.903 -2.543 0.053", "Mo 2.699 0.004 0.039", "Mo -0.908 2.545 0.054", "Mo -2.704 -0.002 0.040", "Mo 1.344 -0.009 2.425", "Mo -1.350 0.012 2.425", "Mo 1.813 -1.283 -2.170", "Mo -1.818 1.285 -2.169", "Mo 1.805 2.558 0.051", "Mo -1.810 -2.557 0.052", "Mo -0.457 -2.581 2.479", "Mo 0.452 2.583 2.479", "Mo 2.273 -2.574 2.476", "Mo -2.278 2.575 2.476", "Mo -0.002 0.000 -4.394", "Mo -0.002 -3.857 -2.168", "Mo 3.637 1.287 -2.169", "Mo -0.003 3.859 -2.167", "Mo -3.642 -1.285 -2.169", "Mo 3.635 -2.572 0.051", "Mo 4.090 0.002 2.467", "Mo 3.179 2.568 2.478", "Mo -3.184 -2.568 2.478", "Mo 0.450 -1.283 4.687", "Mo -0.455 1.285 4.687"], "at_the_reference": ["V 0.000 0.000 0.000", "Mo -0.905 -1.279 2.213", "Mo 0.904 1.279 -2.212", "Mo 0.904 1.279 2.212", "Mo -0.905 -1.280 -2.212", "Mo 2.714 -0.001 0.001", "Mo -2.714 0.000 0.001", "Mo -0.906 2.559 0.001", "Mo 0.905 -2.559 0.001", "Mo -1.812 1.281 -2.215", "Mo -1.811 1.281 2.215", "Mo 1.811 -1.281 2.215", "Mo 1.812 -1.281 -2.215", "Mo 1.812 2.563 0.001", "Mo -1.812 -2.564 0.001", "Mo 0.000 0.000 -4.448", "Mo 0.000 0.000 4.451", "Mo -0.001 3.857 -2.223", "Mo 3.637 1.285 -2.223", "Mo 3.637 1.285 2.223", "Mo -0.001 3.857 2.223", "Mo -3.637 -1.285 -2.223", "Mo 0.001 -3.857 -2.223", "Mo 0.001 -3.857 2.223", "Mo -3.637 -1.285 2.223", "Mo 3.638 -2.573 0.001"]}, "run_times": ["r²SCAN relaxation of the perfect crystal, in the DFT code (1 atoms): 13 s on 8 vCPUs (AMD EPYC).", "r²SCAN single points of the perfect crystal, in the DFT code (10 atoms): 82 s on 8 vCPUs (AMD EPYC).", "r²SCAN relaxations and single points along a slip, in the DFT code (10 atoms): 1,217 s on 16 vCPUs (AMD EPYC).", "a search of a guest's sites and forms on the learned potential PET-MAD (120 atoms): 37 s on 16 vCPUs (AMD EPYC).", "r²SCAN runs of the wide cell without a guest, in the DFT code, 2 runs (120 atoms): 355 to 1,211 s each on 16 vCPUs (AMD EPYC).", "r²SCAN relaxation and single point of a guest at one site, in the DFT code (120 atoms): 1,869 s on 32 vCPUs (AMD EPYC).", "r²SCAN relaxation and single point of a guest at one site, in the DFT code, 5 runs (120 atoms): 2,028 to 3,124 s each on 16 vCPUs (AMD EPYC, Intel Xeon).", "PBEsol search for the perfect crystal's volume, in the DFT code (1 atoms): 5 s on 8 vCPUs (AMD EPYC).", "PBEsol single points on r²SCAN's structures, in the DFT code, 4 runs (120 atoms): 739 to 1,037 s each on 16 vCPUs (AMD EPYC, Intel Xeon).", "RPBE search for the perfect crystal's volume, in the DFT code (1 atoms): 6 s on 8 vCPUs (AMD EPYC).", "RPBE single points on r²SCAN's structures, in the DFT code, 4 runs (120 atoms): 861 to 1,084 s each on 16 vCPUs (AMD EPYC, Intel Xeon)."]}